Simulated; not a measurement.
{"material": "Pm-3m TmMg(110) on C2/m NiPS₃(001)", "family": "metals on semiconductors and insulators", "design": {"substrate": "NiPS3", "film": "TmMg", "fit": 1}, "method": "One abrupt interface between two stoichiometric slabs in vacuum, at 0 K, with the film strained to the substrate. Indices are on the axes of each space group's standard setting. Each crystal was relaxed beforehand in r²SCAN+rVV10 in VASP. The learned potential PET-MAD ranked its faces and endings, and with D3 chose the arrangement, and but for magnetic metals and some other magnets set the film's thinning and inner displacements and each slab's far face, which DFT holds as they are. r²SCAN+rVV10 in our DFT code (PAW, 480 eV, dipole correction) relaxed up to 6 Å on each side of the interface, and the same atoms of each slab alone, for up to three pairs of endings. The values are those of the pair with the highest work of separation less the cost of its two cuts, which is the potential's less what the bare slabs gain in DFT. Band edges are those of the unstrained bulk crystals in HSE06, plus any spin–orbit shift from r²SCAN in VASP, lined up by the atoms' potentials in each slab's middle, and followed to the interface along any field there.", "check_against_measurements": {"summary": "The barriers were compared with published measurements on 249 pairs, whatever face was measured and with a pair's two barriers related by its measured gap, and were 0.45 eV off for electrons and 0.53 for holes (root mean square), with the largest misses on wide gaps. Their differences between two substrates under one metal beat predicting none, though for electrons only narrowly without the gaps of over 5 eV, but those between two metals on one substrate didn't: they were 0.44 eV off against 0.38, though 70% of those measured at 0.2 eV or more had the right sign. The works were compared with those of 62 pairs, mostly from liquid drops on ceramics or glass and then raised by 28% (the median by which the solid metals' calculated surface energies exceed their liquids' measured surface tensions), and were 0.76 J/m² too high on average, most of all on nitrides, SiC and diamond, and their differences were worse than predicting none (1.04 against 0.54 J/m²). The dipole is unchecked. Where two metals' barriers were calculated to differ by 0.65 eV or more, the measured difference was typically a third of that, so a ranking of metals is the calculation's, and may not hold in real contacts. The 25 electron barriers that were calculated at 0.6 eV or less, with 1.5 eV or more for holes, were 0.5 eV too low on average. About a fifth of the library was added after this comparison: most of its magnets, ordered alloys and semimetals, every crystal of over 24 atoms, and those with Pr, Nd or a noble gas. Eleven electron barriers with those metals, seven of them Cr's, were then 0.77 eV off, or 0.43 without Cr on BN, which was 2.2 eV too low. Three more were stopped unfinished.", "properties": {"electron barrier": {"bar": "missed, with an error in a change of substrate of 0.63 eV, against a bar of 0.40 and 1.31 for predicting no change", "least_change_taken_as_resolved": "0.65 eV"}, "hole barrier": {"bar": "missed, with an error in a change of substrate of 0.80 eV, against a bar of 0.40 and 1.71 for predicting no change", "least_change_taken_as_resolved": "0.8 eV"}}, "failed": {"a barrier's change between two metals on one substrate": "an error of 0.44 eV, against a bar of 0.40 and 0.38 for predicting no change", "work of separation": "an error in a change of 1.04 J/m², against a bar of 0.45 and 0.54 for predicting no change"}}, "known_limit": "Against measurements of liquid metals on crystals with a gap, this method's works of separation did worse than predicting no change. They are those of ideal, clean faces, and can be many times the measured ones, above all on diamond, SiC and nitrides. Where our DFT code holds a lanthanide's 4f shell in the core, it uses pslibrary's PAW files with an added f projector. That projector was set by agreement with VASP, so a repeat in VASP isn't wholly independent.", "warnings": ["HSE06 can miss a magnet's gap by over 1 eV. It makes those of iron(III)'s and chromium(III)'s oxides too wide, and those of manganese(II)'s compounds too narrow.", "The 4f electrons of Tm are held in the core, as for a trivalent atom, by pslibrary's PAW files with an added f projector that was set by agreement with VASP.", "Nothing tests how far the two crystals would react in time, or whether this interface could be grown. Other faces, endings or oxygen contents can give very different values."], "caution": "Some of these results are doubtful; see the notes after them.", "substrate": {"formula": "NiPS3", "space_group": "C2/m", "lattice_lengths_A": [5.801, 10.041, 6.612], "face": "(001)", "cells_in_the_ending": 1, "outer_planes_before_relaxing": "S₆, P₂ at 0.5 Å, Ni₄ at 1.5 Å, P₂ at 2.6 Å", "on_the_relaxed_bare_face": "each element's outermost atom lies at a depth of 0.0 Å for S, 0.5 Å for P and 1.5 Å for Ni", "space_group_note": "The group is that without the spins. The cell was relaxed in a magnetic order of lower symmetry.", "hse06_gap_eV": 2.99, "r2scan_rvv10_gap_without_spin_orbit_coupling_eV": 1.57, "spin_orbit_coupling_included": false, "bare_ionisation_energy_eV": 6.81, "bare_electron_affinity_eV": 3.82}, "film": {"formula": "TmMg", "space_group": "Pm-3m", "lattice_lengths_A": [3.736, 3.736, 3.736], "face": "(110)", "cells_in_the_ending": 1, "outer_planes_before_relaxing": "TmMg, TmMg at 2.6 Å", "on_the_relaxed_bare_face": "each element's outermost atom lies at a depth of 0.0 Å for Mg and 0.2 Å for Tm", "note": "The lattice lengths are the unstrained crystal's, and the bare levels the strained film's.", "bare_work_function_eV": 3.87}, "fit": "6 cells of TmMg(110) on 2 of NiPS₃(001), with [1-10] along [010], in 116.5 Å² and 220 atoms; the film is strained by +3.5% and −5.0% in the plane and −0.8% along its normal", "values": {"electron_barrier_eV": 1.2, "hole_barrier_eV": 1.79, "work_of_separation_J_per_m2": 2.07, "shortest_distance_across_A": 2.34, "interface_dipole_eV": -1.15}, "standard_errors": {}, "definitions": {"electron_barrier_eV": "The substrate's conduction edge less the Fermi level.", "hole_barrier_eV": "The Fermi level less the substrate's valence edge.", "work_of_separation_J_per_m2": "The energy to part the interface into two relaxed slabs, with the film still strained.", "shortest_distance_across_A": "The shortest distance between an atom of the substrate and one of the film.", "interface_dipole_eV": "How far joining raises the film's levels against the substrate's, from where a common vacuum level puts them."}, "search": ["the learned potential PET-MAD, with D3's dispersion, relaxed 32 placings, and has a work of separation of 1.11 J/m² for this one", "NiPS₃ ends, before relaxing and in one cell of its face, in S₆, P₂ at 0.5 Å, Ni₄ at 1.5 Å, P₂ at 2.6 Å", "TmMg ends, before relaxing and in one cell of its face, in TmMg, TmMg at 2.6 Å", "the potential has no spin, and was given Mg in place of Ni and Y in place of Tm", "in the search, magnetic NiPS₃ kept its bulk's structure throughout"], "other_endings": [], "bonding": "shortest distance across 2.34 Å (Mg–S, the film's atom first); contacts within 1.17 times their covalent radii and 0.7 Å of both atoms' shortest: Mg–S 3.4 per nm² at 2.34–2.56 Å, Tm–S 15.5 per nm² at 2.54–3.02 Å, Mg–P 2.6 per nm² at 2.60–2.77 Å, Tm–P 1.7 per nm² at 2.88–3.25 Å", "magnetism": ["bulk NiPS₃ is antiferromagnetic, with 1.4 µB on Ni, which came lowest from 10 collinear starts in VASP's r²SCAN before it was relaxed, though another nearly ties with it; longer and non-collinear orders weren't tried, and the real crystal's may differ", "in our DFT code's spheres, which differ from VASP's, its magnetic atoms nearest the interface have 0.9 to 1.3 µB on Ni, against 1.4 µB on Ni at the bare face; inside the slab they have 1.4 µB on Ni", "NiPS₃'s cells are counted as magnetic ones, and its slab's moments needn't cancel", "with spins started as in the bulk, the joined cell has 0.5 µB, and its parts 0.0"], "moments_of_the_structures_atoms_bohr_magnetons": [-0.0, -0.0, 0.07, -0.07, -0.07, 0.07, 0.0, 0.0, 1.39, -1.39, -1.39, 1.39, -0.0, -0.0, -0.07, 0.07, 0.07, -0.07, -0.0, -0.0, 0.0, 0.0, 0.07, -0.07, -0.07, 0.07, 0.0, 0.0, 1.39, -1.39, -1.39, 1.39, 0.0, -0.0, -0.07, 0.07, 0.07, -0.07, 0.0, 0.0, 0.0, -0.0, 0.07, -0.07, -0.07, 0.07, -0.0, -0.0, 1.39, -1.39, -1.39, 1.39, 0.0, -0.0, -0.07, 0.07, 0.07, -0.07, 0.0, 0.0, 0.0, 0.01, 0.06, -0.05, -0.08, 0.08, -0.0, -0.0, 1.1, -0.92, -1.29, 1.31, -0.0, 0.0, -0.05, 0.07, 0.08, -0.07, -0.01, -0.0, -0.0, -0.0, 0.07, -0.07, -0.07, 0.07, 0.0, 0.0, 1.39, -1.39, -1.39, 1.39, -0.0, -0.0, -0.07, 0.07, 0.07, -0.07, -0.0, -0.0, 0.0, 0.0, 0.07, -0.07, -0.07, 0.07, 0.0, 0.0, 1.39, -1.39, -1.39, 1.39, 0.0, 0.0, -0.07, 0.07, 0.07, -0.07, 0.0, 0.0, -0.0, 0.0, 0.07, -0.07, -0.07, 0.07, 0.0, -0.0, 1.38, -1.38, -1.39, 1.39, -0.0, -0.0, -0.07, 0.07, 0.07, -0.07, -0.0, 0.0, -0.01, -0.0, 0.08, -0.1, -0.08, 0.07, -0.0, -0.0, 1.15, -1.25, -1.25, 1.22, -0.0, 0.0, -0.07, 0.07, 0.09, -0.06, -0.01, -0.02, 0.22, 0.0, 0.01, -0.0, -0.05, 0.0, -0.04, 0.0, 0.04, -0.0, -0.2, 0.01, -0.01, 0.0, 0.06, 0.0, 0.05, 0.0, -0.04, -0.0, 0.21, -0.0, 0.02, -0.0, -0.02, 0.01, -0.02, 0.0, 0.01, -0.0, -0.2, 0.01, -0.0, 0.0, 0.04, 0.0, 0.02, -0.01, -0.02, -0.0, 0.21, -0.0, 0.01, -0.0, -0.02, 0.0, -0.02, 0.0, -0.0, 0.0, -0.2, 0.01, -0.0, 0.0, 0.04, 0.0, 0.04, -0.0, 0.01, 0.0], "structure": {"cell_A": [[0.0, 10.041, 0.0], [-11.602, 0.0, 0.0], [0.0, 0.0, 50.4]], "symbols": "S S S S S S P P Ni Ni Ni Ni P P S S S S S S S S S S S S P P Ni Ni Ni Ni P P S S S S S S S S S S S S P P Ni Ni Ni Ni P P S S S S S S S S S S S S P P Ni Ni Ni Ni P P S S S S S S S S S S S S P P Ni Ni Ni Ni P P S S S S S S S S S S S S P P Ni Ni Ni Ni P P S S S S S S S S S S S S P P Ni Ni Ni Ni P P S S S S S S S S S S S S P P Ni Ni Ni Ni P P S S S S S S Tm Mg Tm Mg Tm Mg Tm Mg Tm Mg Tm Mg Tm Mg Tm Mg Tm Mg Tm Mg Tm Mg Tm Mg Tm Mg Tm Mg Tm Mg Tm Mg Tm Mg Tm Mg Tm Mg Tm Mg Tm Mg Tm Mg Tm Mg Tm Mg Tm Mg Tm Mg Tm Mg Tm Mg Tm Mg Tm Mg", "substrate_atoms": 160, "positions_from_the_learned_potential_A": [[-3.36, 7.53, 7.57], [-0.46, 2.51, 7.57], [-0.39, 9.25, 7.58], [-0.39, 5.81, 7.58], [-3.29, 4.23, 7.58], [-3.29, 0.79, 7.58], [-1.38, 7.53, 8.02], [-4.28, 2.51, 8.02], [-1.39, 0.84, 9.1], [-1.39, 4.18, 9.1], [-4.29, 5.86, 9.1], [-4.29, 9.2, 9.1], [-1.4, 7.53, 10.18], [-4.3, 2.51, 10.18], [-2.38, 5.81, 10.62], [-2.38, 9.25, 10.62], [-5.28, 0.79, 10.62], [-5.28, 4.23, 10.62], [-5.21, 7.53, 10.63], [-2.31, 2.51, 10.63], [-1.45, 7.53, 13.9], [-4.35, 2.51, 13.9], [-4.28, 9.25, 13.91], [-4.28, 5.81, 13.91], [-1.38, 4.23, 13.91], [-1.38, 0.79, 13.91], [-5.27, 7.53, 14.35], [-2.37, 2.51, 14.35], [-5.28, 0.84, 15.43], [-5.28, 4.18, 15.43], [-2.38, 5.86, 15.43], [-2.38, 9.2, 15.43], [-5.28, 7.53, 16.51], [-2.38, 2.51, 16.51], [-0.47, 5.81, 16.95], [-0.47, 9.25, 16.95], [-3.37, 0.79, 16.95], [-3.37, 4.23, 16.95], [-3.3, 7.53, 16.96], [-0.4, 2.51, 16.96], [-5.34, 7.53, 20.23], [-2.44, 2.51, 20.23], [-2.37, 9.25, 20.24], [-2.37, 5.81, 20.24], [-5.27, 4.23, 20.24], [-5.27, 0.79, 20.24], [-3.36, 7.53, 20.68], [-0.46, 2.51, 20.68], [-3.36, 0.84, 21.76], [-3.36, 4.18, 21.76], [-0.46, 5.86, 21.76], [-0.46, 9.2, 21.76], [-3.37, 7.53, 22.84], [-0.47, 2.51, 22.84], [-4.36, 5.81, 23.28], [-4.36, 9.25, 23.28], [-1.46, 0.79, 23.28], [-1.46, 4.23, 23.28], [-1.39, 7.53, 23.29], [-4.29, 2.51, 23.29], [-3.43, 7.53, 26.56], [-0.53, 2.51, 26.56], [-0.45, 9.25, 26.57], [-0.45, 5.81, 26.57], [-3.35, 4.23, 26.57], [-3.35, 0.79, 26.57], [-1.44, 7.53, 27.01], [-4.34, 2.51, 27.01], [-1.45, 0.84, 28.09], [-1.45, 4.18, 28.09], [-4.35, 5.86, 28.09], [-4.35, 9.2, 28.09], [-1.46, 7.53, 29.17], [-4.36, 2.51, 29.17], [-2.45, 5.81, 29.61], [-2.45, 9.25, 29.61], [-5.35, 0.79, 29.61], [-5.35, 4.23, 29.61], [-5.28, 7.53, 29.62], [-2.38, 2.51, 29.62], [-9.16, 7.53, 7.57], [-6.26, 2.51, 7.57], [-6.19, 9.25, 7.58], [-6.19, 5.81, 7.58], [-9.09, 4.23, 7.58], [-9.09, 0.79, 7.58], [-7.18, 7.53, 8.02], [-10.08, 2.51, 8.02], [-7.19, 0.84, 9.1], [-7.19, 4.18, 9.1], [-10.09, 5.86, 9.1], [-10.09, 9.2, 9.1], [-7.2, 7.53, 10.18], [-10.1, 2.51, 10.18], [-8.19, 5.81, 10.62], [-8.19, 9.25, 10.62], [-11.09, 0.79, 10.62], [-11.09, 4.23, 10.62], [-11.01, 7.53, 10.63], [-8.11, 2.51, 10.63], [-7.25, 7.53, 13.9], [-10.15, 2.51, 13.9], [-10.08, 9.25, 13.91], [-10.08, 5.81, 13.91], [-7.18, 4.23, 13.91], [-7.18, 0.79, 13.91], [-11.07, 7.53, 14.35], [-8.17, 2.51, 14.35], [-11.08, 0.84, 15.43], [-11.08, 4.18, 15.43], [-8.18, 5.86, 15.43], [-8.18, 9.2, 15.43], [-11.08, 7.53, 16.51], [-8.18, 2.51, 16.51], [-6.27, 5.81, 16.95], [-6.27, 9.25, 16.95], [-9.17, 0.79, 16.95], [-9.17, 4.23, 16.95], [-9.1, 7.53, 16.96], [-6.2, 2.51, 16.96], [-11.14, 7.53, 20.23], [-8.24, 2.51, 20.23], [-8.17, 9.25, 20.24], [-8.17, 5.81, 20.24], [-11.07, 4.23, 20.24], [-11.07, 0.79, 20.24], [-9.16, 7.53, 20.68], [-6.26, 2.51, 20.68], [-9.16, 0.84, 21.76], [-9.16, 4.18, 21.76], [-6.26, 5.86, 21.76], [-6.26, 9.2, 21.76], [-9.17, 7.53, 22.84], [-6.27, 2.51, 22.84], [-10.16, 5.81, 23.28], [-10.16, 9.25, 23.28], [-7.26, 0.79, 23.28], [-7.26, 4.23, 23.28], [-7.19, 7.53, 23.29], [-10.09, 2.51, 23.29], [-9.23, 7.53, 26.56], [-6.33, 2.51, 26.56], [-6.25, 9.25, 26.57], [-6.25, 5.81, 26.57], [-9.15, 4.23, 26.57], [-9.15, 0.79, 26.57], [-7.24, 7.53, 27.01], [-10.14, 2.51, 27.01], [-7.25, 0.84, 28.09], [-7.25, 4.18, 28.09], [-10.15, 5.86, 28.09], [-10.15, 9.2, 28.09], [-7.26, 7.53, 29.17], [-10.16, 2.51, 29.17], [-8.25, 5.81, 29.61], [-8.25, 9.25, 29.61], [-11.15, 0.79, 29.61], [-11.15, 4.23, 29.61], [-11.08, 7.53, 29.62], [-8.18, 2.51, 29.62], [-5.18, 5.03, 42.82], [-7.11, 7.54, 42.83], [-5.17, 7.55, 40.22], [-7.1, 5.04, 40.21], [-5.17, 5.04, 37.55], [-7.11, 7.55, 37.55], [-5.15, 7.54, 34.89], [-7.09, 5.07, 34.68], [-5.1, 5.48, 32.0], [-7.48, 7.55, 32.56], [-5.18, 0.01, 42.82], [-7.11, 2.52, 42.83], [-5.17, 2.52, 40.22], [-7.1, 0.02, 40.21], [-5.17, 0.02, 37.55], [-7.11, 2.53, 37.55], [-5.19, 2.51, 35.03], [-7.1, 10.01, 34.68], [-5.09, 9.62, 32.02], [-6.8, 2.53, 32.46], [-9.04, 5.03, 42.82], [-10.98, 7.54, 42.83], [-9.04, 7.55, 40.22], [-10.97, 5.04, 40.21], [-9.04, 5.04, 37.55], [-10.97, 7.55, 37.55], [-9.13, 7.54, 34.99], [-11.0, 4.97, 34.71], [-9.08, 4.81, 32.02], [-11.01, 7.55, 32.38], [-9.04, 0.01, 42.82], [-10.98, 2.52, 42.83], [-9.04, 2.52, 40.22], [-10.97, 0.02, 40.21], [-9.04, 0.02, 37.55], [-10.97, 2.53, 37.55], [-8.94, 2.52, 34.97], [-11.0, 0.06, 34.71], [-9.08, 0.26, 32.0], [-10.97, 2.52, 32.78], [-1.31, 5.03, 42.82], [-3.24, 7.54, 42.83], [-1.3, 7.55, 40.22], [-3.24, 5.04, 40.21], [-1.3, 5.04, 37.55], [-3.24, 7.55, 37.55], [-1.23, 7.54, 35.03], [-3.22, 5.05, 34.69], [-1.31, 4.69, 31.91], [-2.74, 7.54, 32.54], [-1.31, 0.01, 42.82], [-3.24, 2.52, 42.83], [-1.3, 2.52, 40.22], [-3.24, 0.02, 40.21], [-1.3, 0.02, 37.55], [-3.24, 2.53, 37.55], [-1.4, 2.52, 34.98], [-3.2, 10.03, 34.7], [-1.32, 0.35, 31.9], [-3.57, 2.53, 32.52]], "relaxed_positions_A": [[-3.36, 7.53, 7.57], [-0.46, 2.51, 7.57], [-0.39, 9.25, 7.58], [-0.39, 5.81, 7.58], [-3.29, 4.23, 7.58], [-3.29, 0.79, 7.58], [-1.38, 7.53, 8.02], [-4.28, 2.51, 8.02], [-1.39, 0.84, 9.1], [-1.39, 4.18, 9.1], [-4.29, 5.86, 9.1], [-4.29, 9.2, 9.1], [-1.4, 7.53, 10.18], [-4.3, 2.51, 10.18], [-2.38, 5.81, 10.62], [-2.38, 9.25, 10.62], [-5.28, 0.79, 10.62], [-5.28, 4.23, 10.62], [-5.21, 7.53, 10.63], [-2.31, 2.51, 10.63], [-1.45, 7.53, 13.9], [-4.35, 2.51, 13.9], [-4.28, 9.25, 13.91], [-4.28, 5.81, 13.91], [-1.38, 4.23, 13.91], [-1.38, 0.79, 13.91], [-5.27, 7.53, 14.35], [-2.37, 2.51, 14.35], [-5.28, 0.84, 15.43], [-5.28, 4.18, 15.43], [-2.38, 5.86, 15.43], [-2.38, 9.2, 15.43], [-5.28, 7.53, 16.51], [-2.38, 2.51, 16.51], [-0.47, 5.81, 16.95], [-0.47, 9.25, 16.95], [-3.37, 0.79, 16.95], [-3.37, 4.23, 16.95], [-3.3, 7.53, 16.96], [-0.4, 2.51, 16.96], [-5.34, 7.53, 20.23], [-2.44, 2.51, 20.23], [-2.37, 9.25, 20.24], [-2.37, 5.81, 20.24], [-5.27, 4.23, 20.24], [-5.27, 0.79, 20.24], [-3.36, 7.53, 20.68], [-0.46, 2.51, 20.68], [-3.36, 0.84, 21.76], [-3.36, 4.18, 21.76], [-0.46, 5.86, 21.76], [-0.46, 9.2, 21.76], [-3.37, 7.53, 22.84], [-0.47, 2.51, 22.84], [-4.36, 5.81, 23.28], [-4.36, 9.25, 23.28], [-1.46, 0.79, 23.28], [-1.46, 4.23, 23.28], [-1.39, 7.53, 23.29], [-4.29, 2.51, 23.29], [-3.39, 7.56, 26.71], [-0.57, 2.45, 26.99], [-0.51, 9.18, 26.69], [-0.46, 5.87, 26.66], [-3.31, 4.2, 26.59], [-3.36, 0.79, 26.59], [-1.46, 7.52, 27.32], [-4.29, 2.5, 27.16], [-1.54, 0.7, 28.12], [-1.43, 4.26, 27.99], [-4.33, 5.82, 27.98], [-4.41, 9.3, 28.06], [-1.45, 7.49, 29.64], [-4.26, 2.49, 29.42], [-2.47, 5.55, 29.59], [-2.99, 10.05, 29.86], [-5.75, 0.96, 29.39], [-5.46, 4.24, 29.37], [-5.01, 7.51, 29.64], [-1.45, 2.52, 31.66], [-9.16, 7.53, 7.57], [-6.26, 2.51, 7.57], [-6.19, 9.25, 7.58], [-6.19, 5.81, 7.58], [-9.09, 4.23, 7.58], [-9.09, 0.79, 7.58], [-7.18, 7.53, 8.02], [-10.08, 2.51, 8.02], [-7.19, 0.84, 9.1], [-7.19, 4.18, 9.1], [-10.09, 5.86, 9.1], [-10.09, 9.2, 9.1], [-7.2, 7.53, 10.18], [-10.1, 2.51, 10.18], [-8.19, 5.81, 10.62], [-8.19, 9.25, 10.62], [-11.09, 0.79, 10.62], [-11.09, 4.23, 10.62], [-11.01, 7.53, 10.63], [-8.11, 2.51, 10.63], [-7.25, 7.53, 13.9], [-10.15, 2.51, 13.9], [-10.08, 9.25, 13.91], [-10.08, 5.81, 13.91], [-7.18, 4.23, 13.91], [-7.18, 0.79, 13.91], [-11.07, 7.53, 14.35], [-8.17, 2.51, 14.35], [-11.08, 0.84, 15.43], [-11.08, 4.18, 15.43], [-8.18, 5.86, 15.43], [-8.18, 9.2, 15.43], [-11.08, 7.53, 16.51], [-8.18, 2.51, 16.51], [-6.27, 5.81, 16.95], [-6.27, 9.25, 16.95], [-9.17, 0.79, 16.95], [-9.17, 4.23, 16.95], [-9.1, 7.53, 16.96], [-6.2, 2.51, 16.96], [-11.14, 7.53, 20.23], [-8.24, 2.51, 20.23], [-8.17, 9.25, 20.24], [-8.17, 5.81, 20.24], [-11.07, 4.23, 20.24], [-11.07, 0.79, 20.24], [-9.16, 7.53, 20.68], [-6.26, 2.51, 20.68], [-9.16, 0.84, 21.76], [-9.16, 4.18, 21.76], [-6.26, 5.86, 21.76], [-6.26, 9.2, 21.76], [-9.17, 7.53, 22.84], [-6.27, 2.51, 22.84], [-10.16, 5.81, 23.28], [-10.16, 9.25, 23.28], [-7.26, 0.79, 23.28], [-7.26, 4.23, 23.28], [-7.19, 7.53, 23.29], [-10.09, 2.51, 23.29], [-9.14, 7.47, 26.63], [-6.26, 2.53, 26.51], [-6.23, 9.17, 26.56], [-6.25, 5.85, 26.6], [-9.27, 4.08, 26.72], [-9.32, 0.79, 26.66], [-7.2, 7.52, 27.28], [-10.2, 2.42, 27.51], [-7.29, 0.84, 27.74], [-7.25, 4.14, 27.9], [-10.14, 5.8, 28.03], [-10.2, 9.06, 28.04], [-7.23, 7.56, 29.68], [-10.19, 2.43, 29.89], [-8.22, 5.67, 29.43], [-8.32, 9.46, 29.34], [-11.32, 0.29, 29.64], [-11.08, 4.37, 29.77], [-10.95, 7.29, 29.64], [-8.1, 2.71, 29.96], [-5.18, 5.04, 42.43], [-7.11, 7.55, 42.44], [-5.18, 7.55, 39.83], [-7.11, 5.04, 39.82], [-5.18, 5.04, 37.16], [-7.11, 7.55, 37.16], [-5.17, 7.56, 34.58], [-7.09, 5.09, 34.4], [-5.19, 5.49, 31.69], [-7.49, 7.63, 32.26], [-5.18, 0.01, 42.43], [-7.11, 2.53, 42.44], [-5.18, 2.53, 39.83], [-7.11, 0.02, 39.82], [-5.18, 0.02, 37.16], [-7.11, 2.53, 37.16], [-5.22, 2.54, 34.72], [-7.11, 10.04, 34.31], [-5.09, 9.63, 31.55], [-6.8, 2.52, 32.12], [-9.05, 5.04, 42.43], [-10.98, 7.55, 42.44], [-9.04, 7.55, 39.83], [-10.97, 5.04, 39.82], [-9.04, 5.04, 37.16], [-10.98, 7.55, 37.16], [-9.1, 7.54, 34.72], [-10.94, 4.98, 34.48], [-9.0, 4.79, 31.78], [-10.75, 7.57, 32.18], [-9.05, 0.01, 42.43], [-10.98, 2.53, 42.44], [-9.04, 2.53, 39.83], [-10.97, 0.02, 39.82], [-9.04, 0.02, 37.16], [-10.98, 2.53, 37.16], [-8.93, 2.54, 34.7], [-10.94, 0.07, 34.42], [-9.12, 0.4, 31.62], [-10.87, 2.55, 32.51], [-1.31, 5.04, 42.43], [-3.25, 7.55, 42.44], [-1.31, 7.55, 39.83], [-3.24, 5.04, 39.82], [-1.31, 5.04, 37.16], [-3.24, 7.55, 37.16], [-1.24, 7.55, 34.64], [-3.28, 5.05, 34.41], [-1.17, 5.04, 31.84], [-2.96, 7.52, 32.19], [-1.31, 0.01, 42.43], [-3.25, 2.53, 42.44], [-1.31, 2.53, 39.83], [-3.24, 0.02, 39.82], [-1.31, 0.02, 37.16], [-3.24, 2.53, 37.16], [-1.45, 2.53, 34.56], [-3.29, 10.06, 34.41], [-1.25, -0.04, 31.71], [-3.74, 2.53, 32.14]], "largest_force_eV_per_A": 0.165}, "notes_on_the_results": {"warnings": ["The joined cell has rearranged, moving an atom of S in NiPS₃ by 2.2 Å, and another search could end elsewhere.", "The crystals have begun to react or mix, and the values include that. These atoms have lost at least half of their shortest bonds to their own crystal, and are bonded to the other: 1 S of NiPS₃ (from P to Tm) and 1 S of NiPS₃ (from P to Mg).", "Relaxation hadn't settled in the joined cell (0.17 eV/Å)."]}, "run_times": ["structure search with the learned potential PET-MAD and D3 (220 atoms): 187 s on 16 vCPUs (AMD EPYC).", "r²SCAN+rVV10 potentials and edges of a bulk crystal in our DFT code (20 atoms): 22 s on 16 vCPUs (AMD EPYC).", "HSE06 band edges of a bulk crystal in our DFT code (20 atoms): 23 s on 16 vCPUs (AMD EPYC).", "r²SCAN+rVV10 relaxation of a slab in our DFT code (220 atoms): 3,948 s on 60 vCPUs (AMD EPYC).", "r²SCAN+rVV10 relaxation of a slab in our DFT code (220 atoms): 10,204 s on 60 vCPUs (Intel Xeon).", "r²SCAN+rVV10 relaxation of a slab in our DFT code (220 atoms): 12,419 s on 60 vCPUs (Intel Xeon).", "r²SCAN+rVV10 single point of a slab in our DFT code (220 atoms): 6,279 s on 60 vCPUs (Intel Xeon).", "r²SCAN+rVV10 relaxation of a slab in our DFT code, 2 runs (60 to 160 atoms): 175 to 186 s each on 16 vCPUs (Intel Xeon).", "r²SCAN+rVV10 single point of a slab in our DFT code, 2 runs (60 to 160 atoms): 72 to 804 s each on 16 vCPUs (Intel Xeon).", "r²SCAN+rVV10 relaxation of a slab in our DFT code, with no result as it stopped with an error, 6 runs: 961 to 2,118 s each on 16 vCPUs (Intel Xeon)."]}